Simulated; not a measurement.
{"series": "Pairs of Ba on a site of Hf with a defect on a site of O in monoclinic HfO2, at the charge +2", "what_changes": "the partner", "about": "These values are gathered from the members' own records, and the series may have further members that aren't given here. A pair of members is compared in the methods that have both. The methods disagree on it if two put it in opposite orders, each by more than any stated margin, and it's otherwise too close to tell if one is within that margin. Signs are counted likewise. A percentage is null where the mean size is within the margin. Agreement between methods doesn't show that they're right.", "quantities": [{"quantity": "the relaxation volume with the Fermi level tied to the conduction band's edge, in Å³", "methods_and_checks": ["Plane-wave PAW DFT, from supercells' stresses, with each method on its own lattice. Against measurements, and as a share of their mean size, HSE06 missed the volumes of 12 dopants in Si, Ge, GaAs and diamond by 20% on average, the pressure shifts of 16 levels in Si, Ge, GaAs and InP by 19%, and the traceless dipoles of 6 defects in Si and diamond by 26%, with every clear sign right. Most of those levels' shifts are largely the band's own. No other host was checked, and so no oxide or nitride."], "members": [{"member": "C on a site of O", "HSE06": 18.2, "DD-r²SCAN": 19.3, "r²SCAN": 19.1}, {"member": "N on a site of O", "HSE06": 15.3, "DD-r²SCAN": 17.1, "r²SCAN": 17.0}, {"member": "S on a site of O", "HSE06": 20.3, "DD-r²SCAN": 22.3, "r²SCAN": 22.3}], "agreement": {"margin": 0.7, "all methods": {"on_each_member's_sign": {"agree": 3, "disagree": 0}, "on_each_pair's_order": {"agree": 3, "disagree": 0}}, "DD-r²SCAN against HSE06": {"on_each_member's_sign": {"agree": 3, "disagree": 0}, "on_each_pair's_order": {"agree": 3, "disagree": 0}, "mean_difference": 1.63, "mean_absolute_difference_as_percent_of_the_mean_size": 9.1, "mean_absolute_difference_in_changes_between_members_as_percent_of_their_mean_size": 18.0}, "r²SCAN against HSE06": {"on_each_member's_sign": {"agree": 3, "disagree": 0}, "on_each_pair's_order": {"agree": 3, "disagree": 0}, "mean_difference": 1.53, "mean_absolute_difference_as_percent_of_the_mean_size": 8.6, "mean_absolute_difference_in_changes_between_members_as_percent_of_their_mean_size": 22.0}}}]}